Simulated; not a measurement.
{"reaction": "TaBr5 + PH3 → Ta(PH2)Br4 + HBr", "what": "Protolysis in the gas: the PH2 of PH3 takes the place of Br on Ta, and that leaves with its H.", "about": "One reaction of two uncharged molecules in the gas. The first is a precursor for atomic layer or chemical vapour deposition, a fragment of one or the product of its earlier exchanges, and the other a co-reactant, etchant, by-product or radical that it may meet. Such reactions run where doses overlap, and are only analogues of those on a surface. The reaction was listed by rule, so the same pair may react faster in another way, and its molecules may never have been made. Each is taken as a monomer, though some, such as BH3 and many of Al's, dimerise. Formulas show which atoms are joined, and no multiple bonds.", "method": {"program": "PySCF 2.15.1, in Gaussian basis sets with density fitting. Elements beyond Kr have scalar-relativistic core potentials, and lighter ones no relativity.", "search": "The learned potential OrbMol-v2 searched each molecule's shapes, conformers and spins. It sought the path from random guesses with the bonds half made, and by drawing the free molecules together, and followed each saddle down on both sides. Isomers of one complex are taken to interconvert freely.", "structures": "The lowest few forms of each molecule and the lowest path's saddles were relaxed in ωB97X-D3(BJ), in def2-TZVP with def2-SVP on C and H. So were that path's intermediates, and the reactants' complex and the deepest one where the potential binds them by over 34 kJ/mol, in one whole spin. That functional also gave the harmonic vibrations (by finite differences), the dipoles, the Mayer bond orders and the Hirshfeld charges, whose free atoms are spherical, spin-restricted Hartree–Fock ones.", "energies": "Single points on those structures in def2-TZVPD, with no counterpoise correction. ωB97M-V is the main method, and each molecule has the spin that is lowest in it. Open shells are unrestricted, and so is a singlet saddle, pair's complex or molecule with a partly filled d shell, where ωB97X-D3(BJ) finds that lower. Those states were tested for stability only in that functional, from which the others start. The d⁰ molecules of Cr, Ru and Os were tested too, unless a doubt says otherwise, but are taken as open shells only where all four functionals prefer that by 8 kJ/mol or more, since exact exchange favours it. Other singlet molecules are restricted and untested. r²SCAN has no exact exchange, and usually puts barriers too low. Spin–orbit coupling is left out, but for the levels of free O, OH and halogen atoms, which are from separate first-order PBE0 runs in our DFT code.", "CCSD(T)": "On restricted Hartree–Fock orbitals with a frozen core, in def2-TZVPP, plus MP2's change on going to def2-QZVPP. It isn't extrapolated to a complete basis. Transition metals' outer s and p shells, and the d shells of Ga to Br and In to I, are correlated in these valence bases with no counterpoise correction, which overbinds their saddles and complexes (by up to 26 kJ/mol, or 39%, in a few tests in MP2).", "thermal_terms": "Ideal gases at 1 bar, of rigid rotors with unscaled harmonic vibrations, each in one conformer. The entropy of modes under about 100 cm⁻¹ is damped by Grimme's formula. All the methods share these terms.", "rates": "Transition-state theory from the free reactants over each saddle, with Eckart's tunnelling. That is in series with their meeting, as hard spheres 5 Å across, and with the products' parting, by detailed balance with such a meeting (or for a single product, with its falling apart at kT/h). They're forward rates, in the limit of high pressure, with any complex in a steady state. An error of 10 kJ/mol changes one eightfold at 300 °C. The shared entropies' error can be tenfold too, and isn't in the spread."}, "known_errors": ["Against measurements on small molecules, ωB97M-V missed three of our five marks. Its reaction enthalpies are off by 7 kJ/mol on average (8%) in 27 cases with no transition metal, which passed, and by 20 (24%) in 14 with one, which missed. Its 16 rates of abstraction are off threefold on average, which passed. Its 12 other rates are off twentyfold, and their changes between like cases by 106%, which missed. The worst are its only two of transition metals: Ti(NMe2)4 with NH3 is ten million times too slow, for no known reason, and Fe(CO)4 with H2, which changes spin, 20,000 times too fast. Its 20 activation energies are off by 7 kJ/mol (42%), which missed. In that order CCSD(T), which lacks that Ti case, is off by 6%, 16%, elevenfold, eightfold and 21%. Four more cases have no calculated rate. Nearly all the rates are of silanes and germanes, and none is of Mo, W, Ru, Rh or Ir, nor of an exchange between centres, a silylation, an addition to an oxo or a transfer of O.", "In 47 random cases with a rate, most of them small, a separate search from other random starts gave one over ten times higher in 1 (2%), by 300,000 times, and over ten times lower in 2.", "DFT refines only the potential's lowest saddle for a stage, unless that fails. "], "molecules": {"TaBr5": {"spin": "singlet", "reacting_bonds": ["Ta–Br 2.46 Å, order 1.15"], "charges_e": ["Ta +0.48"], "dipole_D": 0.01, "symmetry_number": 6}, "PH3": {"spin": "singlet", "reacting_bonds": ["H–P 1.42 Å, order 0.98"], "dipole_D": 0.72, "symmetry_number": 3}, "Ta(PH2)Br4": {"spin": "singlet", "reacting_bonds": ["Ta–P 2.46 Å, order 1.21"], "charges_e": ["Ta +0.43"], "dipole_D": 0.86, "symmetry_number": 1}, "HBr": {"spin": "singlet", "reacting_bonds": ["H–Br 1.42 Å, order 0.99"], "dipole_D": 0.95, "symmetry_number": 1}}, "reaction_enthalpy_at_298_K_kJ_mol": {"ωB97M-V": 78.0, "PW6B95-D3(BJ)": 78.4, "PBE0-D3(BJ)": 72.8, "r²SCAN-D4": 79.3, "CCSD(T)": 75.5, "range": "6.5 kJ/mol, 8% of their mean size", "signs": "agree"}, "of_which_zero_point_kJ_mol": -1.3, "reaction_entropy_at_298_K_J_mol_K": 6.0, "ωB97M-V_reaction_free_energy_at_1_bar_kJ_mol": {"100 °C": 75.7, "200 °C": 74.7, "300 °C": 73.5, "400 °C": 72.2}, "paths": [{"whole_spin": "singlet", "tries": 192, "path": "The lowest found. A lower one may exist.", "stages": [{"saddle_between": "the reactants' complex and the products' complex, by descents in DFT", "imaginary_mode_cm-1": "368i", "enthalpy_over_the_free_reactants_at_298_K_kJ_mol": {"ωB97M-V": 85.2, "PW6B95-D3(BJ)": 78.9, "PBE0-D3(BJ)": 68.1, "r²SCAN-D4": 79.3, "CCSD(T)": 80.7, "range": "17.1 kJ/mol, 22% of their mean size", "signs": "agree"}, "of_which_zero_point_kJ_mol": -1.1, "entropy_at_298_K_J_mol_K": -150.7, "parting": ["Ta–Br 2.87 Å, order 0.47", "H–P 1.97 Å, order 0.23"], "forming": ["Ta–P 2.57 Å, order 0.93", "H–Br 1.53 Å, order 0.71"], "charge_on_the_first_reactants_atoms_e": 0.0, "structure_Å": "Ta 0.00 0.00 0.00; Br -0.05 2.41 0.44; Br 0.44 -2.11 -1.17; Br -2.38 -0.41 0.42; Br 1.10 -0.61 2.03; Br -1.12 0.78 -2.53; P 1.92 0.75 -1.53; H 0.38 1.01 -2.72; H 2.87 -0.29 -1.54; H 2.65 1.73 -0.83"}], "lowest_complexes_found": [{"what": "the reactants' complex", "enthalpy_over_the_free_reactants_at_298_K_kJ_mol": {"ωB97M-V": -65.8, "PW6B95-D3(BJ)": -70.2, "PBE0-D3(BJ)": -74.7, "r²SCAN-D4": -62.1, "range": "12.6 kJ/mol, 18% of their mean size", "signs": "agree"}, "entropy_at_298_K_J_mol_K": -150.4, "parting": ["Ta–Br 2.48 Å, order 1.10", "H–P 1.40 Å, order 0.95"], "forming": ["Ta–P 2.64 Å, order 0.63", "H–Br 3.23 Å, order 0.00"], "charge_on_the_first_reactants_atoms_e": -0.24}]}], "rates": {"°C": [100, 200, 300, 400], "log10_rate_constant_cm3_per_molecule_and_s": {"ωB97M-V": [-26.2, -23.5, -21.8, -20.5], "PW6B95-D3(BJ)": [-25.3, -22.8, -21.2, -20.0], "PBE0-D3(BJ)": [-23.9, -21.7, -20.2, -19.2], "r²SCAN-D4": [-25.4, -22.9, -21.2, -20.0], "CCSD(T)": [-25.6, -23.0, -21.3, -20.1], "range": [2.3, 1.8, 1.6, 1.3]}, "ωB97M-V_log10_chance_per_collision": [-16.8, -14.2, -12.4, -11.2], "ωB97M-V_limited_at_300_°C_by": "a saddle", "ωB97M-V_tunnelling_factor_at_the_highest_saddle": [1.1, 1.1, 1.0, 1.0]}, "run_times": ["search over shapes, conformers and spins, with the learned potential OrbMol-v2, 4 runs (2 to 8 atoms): 14 to 25 s each on 4 vCPUs (AMD EPYC, Intel Xeon).", "ωB97X-D3(BJ) relaxations and vibrations, and single points in four functionals, in PySCF, 2 runs (6 to 8 atoms): 1,270 to 1,615 s each on 8 vCPUs (AMD EPYC).", "ωB97X-D3(BJ) relaxations and vibrations, and single points in four functionals, in PySCF, 2 runs (2 to 4 atoms): 10 to 21 s each on 4 vCPUs (AMD EPYC).", "search for a reaction's path, with the learned potential OrbMol-v2, 2 runs (10 atoms): 181 to 309 s each on 16 vCPUs (AMD EPYC, Intel Xeon).", "ωB97X-D3(BJ) saddle search and vibrations, and single points in four functionals, in PySCF (10 atoms): 6,144 s on 16 vCPUs (Intel Xeon).", "ωB97X-D3(BJ) relaxation of a complex, its vibrations, and single points in four functionals, in PySCF (10 atoms): 2,722 s on 16 vCPUs (AMD EPYC).", "CCSD(T) in a triple-zeta basis, and MP2 in that and a quadruple-zeta one, in PySCF, 3 runs (6 to 10 atoms): 2,418 to 9,022 s each on 32 vCPUs (AMD EPYC).", "CCSD(T) in a triple-zeta basis, and MP2 in that and a quadruple-zeta one, in PySCF, 2 runs (2 to 4 atoms): 6 to 7 s each on 4 vCPUs (AMD EPYC)."]}